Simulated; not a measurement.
{"series": "The Σ11 (113)[1-10] symmetric tilt boundary in CsCl type crystals", "what_changes": "the crystal", "about": "These values are gathered from the members' own records, and the series may have further members that aren't given here. A pair of members is compared in the methods that have both. The methods disagree on it if two put it in opposite orders, each by more than any stated margin, and it's otherwise too close to tell if one is within that margin. Signs are counted likewise. A percentage is null where the mean size is within the margin. Agreement between methods doesn't show that they're right.", "quantities": [{"quantity": "the boundary's energy, in J/m²", "methods_and_checks": [{"for": ["CoAl"], "about": "DFT at 0 K in the DFT code, on the lowest form that a search with potentials found, but for any that was set aside. The boundary has the crystal's own composition. The parted faces keep the boundary's repeat, with no larger reconstruction, and may keep part of the boundary. A larger repeat or a further search may find a weaker cut. Our energies of conducting compounds' boundaries have no lab check, as we found no usable measurement."}, {"for": ["IrAl", "RhAl", "RuAl"], "about": "DFT at 0 K in the DFT code, on the lowest form that a search with potentials found, but for any that was set aside. r²SCAN relaxed it, and PBEsol and RPBE are single points, scaled to their own bulk volumes. The boundary has the crystal's own composition. The parted faces keep the boundary's repeat, with no larger reconstruction, and may keep part of the boundary. A larger repeat or a further search may find a weaker cut. Our energies of conducting compounds' boundaries have no lab check, as we found no usable measurement."}, {"for": ["NiAl"], "about": "DFT at 0 K in the DFT code, on the lowest form that a search with potentials found, but for any that was set aside. r²SCAN relaxed it, and PBEsol and RPBE are single points, scaled to their own bulk volumes. The boundary has the crystal's own composition. The parted faces keep the boundary's repeat, or a small multiple of it, with no larger reconstruction, and may keep part of the boundary. A larger repeat or a further search may find a weaker cut. Our energies of conducting compounds' boundaries have no lab check, as we found no usable measurement."}], "members": [{"member": "CoAl"}, {"member": "IrAl", "r²SCAN": 1.444, "PBEsol": 1.403, "RPBE": 1.235}, {"member": "NiAl", "r²SCAN": 1.142, "PBEsol": 1.076, "RPBE": 0.952}, {"member": "RhAl", "r²SCAN": 1.49, "PBEsol": 1.437, "RPBE": 1.27}, {"member": "RuAl", "r²SCAN": 1.764, "PBEsol": 1.706, "RPBE": 1.539}]}, {"quantity": "the work of separation, in J/m²", "methods_and_checks": [{"for": ["CoAl"], "about": "DFT at 0 K in the DFT code, on the lowest form that a search with potentials found, but for any that was set aside. The boundary has the crystal's own composition. The parted faces keep the boundary's repeat, with no larger reconstruction, and may keep part of the boundary. A larger repeat or a further search may find a weaker cut. Our energies of conducting compounds' boundaries have no lab check, as we found no usable measurement."}, {"for": ["IrAl", "RhAl", "RuAl"], "about": "DFT at 0 K in the DFT code, on the lowest form that a search with potentials found, but for any that was set aside. r²SCAN relaxed it, and PBEsol and RPBE are single points, scaled to their own bulk volumes. The boundary has the crystal's own composition. The parted faces keep the boundary's repeat, with no larger reconstruction, and may keep part of the boundary. A larger repeat or a further search may find a weaker cut. Our energies of conducting compounds' boundaries have no lab check, as we found no usable measurement."}, {"for": ["NiAl"], "about": "DFT at 0 K in the DFT code, on the lowest form that a search with potentials found, but for any that was set aside. r²SCAN relaxed it, and PBEsol and RPBE are single points, scaled to their own bulk volumes. The boundary has the crystal's own composition. The parted faces keep the boundary's repeat, or a small multiple of it, with no larger reconstruction, and may keep part of the boundary. A larger repeat or a further search may find a weaker cut. Our energies of conducting compounds' boundaries have no lab check, as we found no usable measurement."}], "members": [{"member": "CoAl"}, {"member": "IrAl", "r²SCAN": 3.75, "PBEsol": 3.96, "RPBE": 3.1}, {"member": "NiAl", "r²SCAN": 3.44, "PBEsol": 3.58, "RPBE": 2.79}, {"member": "RhAl", "r²SCAN": 3.4, "PBEsol": 3.64, "RPBE": 2.78}, {"member": "RuAl", "r²SCAN": 3.6, "PBEsol": 3.87, "RPBE": 3.16}]}, {"quantity": "the excess volume, in Å³/Å²", "methods_and_checks": [{"for": ["CoAl"], "about": "DFT at 0 K in the DFT code, on the lowest form that a search with potentials found, but for any that was set aside. The boundary has the crystal's own composition. The parted faces keep the boundary's repeat, with no larger reconstruction, and may keep part of the boundary. A larger repeat or a further search may find a weaker cut. Our energies of conducting compounds' boundaries have no lab check, as we found no usable measurement."}, {"for": ["IrAl", "RhAl", "RuAl"], "about": "DFT at 0 K in the DFT code, on the lowest form that a search with potentials found, but for any that was set aside. r²SCAN relaxed it, and PBEsol and RPBE are single points, scaled to their own bulk volumes. The boundary has the crystal's own composition. The parted faces keep the boundary's repeat, with no larger reconstruction, and may keep part of the boundary. A larger repeat or a further search may find a weaker cut. Our energies of conducting compounds' boundaries have no lab check, as we found no usable measurement."}, {"for": ["NiAl"], "about": "DFT at 0 K in the DFT code, on the lowest form that a search with potentials found, but for any that was set aside. r²SCAN relaxed it, and PBEsol and RPBE are single points, scaled to their own bulk volumes. The boundary has the crystal's own composition. The parted faces keep the boundary's repeat, or a small multiple of it, with no larger reconstruction, and may keep part of the boundary. A larger repeat or a further search may find a weaker cut. Our energies of conducting compounds' boundaries have no lab check, as we found no usable measurement."}], "members": [{"member": "CoAl"}, {"member": "IrAl", "r²SCAN": 0.5}, {"member": "NiAl", "r²SCAN": 0.3}, {"member": "RhAl", "r²SCAN": 0.4}, {"member": "RuAl", "r²SCAN": 0.31}]}]}